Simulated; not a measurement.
{"title": "Ordered monolayers of R–NH₂ (R = phenyl) on bare β-Mo₂N(001), with an N-rich top layer", "method": "Plane-wave PAW DFT in VASP 6.6.1, at 0 K with no vibrations. rev-vdW-DF2 relaxed the structures, and r²SCAN+rVV10, optB88-vdW and BEEF-vdW are single points on those. The three vdW-DFs use VASP's recommended PAW datasets at 500 eV, and r²SCAN+rVV10 harder ones at 600 eV. The single points have real-space projectors, a dipole correction and on a metal a finer mesh of k-points than the relaxations. Smearing is Gaussian, of 0.15 eV on a metal and otherwise 0.03, and energies are extrapolated to none. At each density, rigid molecules with extended chains were packed from random starts, the learned potential PET-MAD-S with D3 relaxed and varied the best of those, and DFT relaxed the lowest few. The free molecule is the lowest of up to four conformers, with its chain extended. Further searches started with a ring lying flat on the face, and at each density also with an upright molecule beside it. That one was free to leave the face.", "known_errors": "This kind of calculation missed our marks against measured monolayers, each of which was compared at its measured density, or else at the one with the lowest energy per molecule. For 33 layers the change of work function was off by 0.5 to 0.6 eV (69 to 87%, by the functional), mostly too negative, which is about as poor as guessing one value. Only 8 of those were measured from a clean face, and there rev-vdW-DF2 was off by 0.4 eV (56%). The tilts of 22 were off by 23° (109%), mostly too large. The thicknesses of 13 were off by 18%, and the densities of 18 by 19%, both mostly too small. The energies are unchecked. A second, harder search of 55 random layers found a packing over 0.1 eV lower for 3 of them, by up to 0.3 eV (16%). It moved their changes of work function, which depend strongly on the packing, by about 0.14 eV (12%) on average, and by up to 1.6 eV. Finer k-points moved 16 layers' energies by at most 0.02 eV (0.3% on average). The layer is a perfect crystal with at most three molecules in its cell, on a flat face. So small a cell can space the heads unevenly, which overstates a layer's crowding. A real layer has disordered chains, domains and pinholes, and may rebuild the face, as thiolates do on Cu, Ag and Au by binding adatoms. The search started from the stated form of the head, with acidic protons free to move, so another form may be lower. No barrier to forming the layer, or to its falling apart, was calculated. The energies leave out the entropy that a gas loses on binding, and any solvent, so they don't by themselves say which density forms. ", "face": {"name": "bare β-Mo₂N(001), with an N-rich top layer", "made": "The slab was cut from the bulk crystal, with 4 atomic layers. The lowest 2 are held at the bulk's places. A wide search with a learned potential then found this form, in which the second layer's N have moved up into the top one. In rev-vdW-DF2, in our DFT code and a larger cell, it's 1.7 eV per nm² lower than the relaxed cut. It keeps the lattice constants of r²SCAN+rVV10, and was relaxed again in each layer's own cell.", "caveat": "In r²SCAN+rVV10 this slab can have weak magnetic moments, which may be an artefact of the functional. The values here are with no spin. A layer may bind the face as it was cut so much more strongly as to undo this form, which the search didn't try."}, "molecule": {"formula": "C₆H₇N", "smiles": "Nc1ccccc1", "R": "phenyl"}, "equation": "R–NH₂ → RNH₂*", "notation": "* marks what is on the face, and a negative energy is downhill from the clean face and the gas. A tilt is from the face's normal, and the thickness runs from the clean face's highest atom to each molecule's highest, both other than H, and is averaged over the cell's molecules. The change of work function is that of the vacuum level over the face, against that under the slab.", "layers": [{"molecules_per_nm²": 3.69, "area_per_molecule_Å²": 27.1, "molecules_in_the_cell": 2, "k_points": "5×7", "energy_of_the_equation_per_molecule_eV": {"rev-vdW-DF2": -1.33, "r²SCAN+rVV10": -1.5, "optB88-vdW": -1.47, "BEEF-vdW": -0.8}, "energy_per_area_in_rev-vdW-DF2_eV_per_nm²": -4.9, "change_of_work_function_eV": {"rev-vdW-DF2": -1.49, "r²SCAN+rVV10": -1.43, "optB88-vdW": -1.48, "BEEF-vdW": -1.43}, "work_function_of_the_clean_slab_eV": {"rev-vdW-DF2": 4.0, "r²SCAN+rVV10": 3.64, "optB88-vdW": 4.01, "BEEF-vdW": 3.96}, "tilt_of_each_tail_degrees": [47, 51], "thickness_Å": 4.8, "each_molecule's_bonds_to_the_face_Å": ["N–Mo 2.33", "N–Mo 2.29"], "packings_relaxed_with_the_potential": 80, "DFT's_other_packings_above_it_eV_per_molecule": [0.0, 0.0]}], "structure_of_one_layer": {"molecules_per_nm²": 3.69, "cell_Å": [[-3.004, 9.011, 0.0], [-6.007, 0.0, 0.0], [0.0, 0.0, 30.0]], "atoms_Å": ["Mo -6.01 3.00 1.00 held", "N -1.50 1.50 1.11 held", "Mo 0.00 0.00 1.22 held", "Mo -4.51 1.50 2.97 held", "N -3.00 0.00 3.09 held", "Mo -7.51 7.51 3.20 held", "Mo -3.00 8.97 5.05", "Mo -3.02 6.03 5.13", "Mo -7.41 7.52 7.00", "N -6.03 5.93 7.12", "Mo -4.63 7.55 6.97", "N -6.04 3.12 7.24", "Mo -3.00 0.00 1.00 held", "N -7.51 7.51 1.11 held", "Mo -6.01 6.01 1.22 held", "Mo -4.51 7.51 2.97 held", "N -3.00 6.01 3.09 held", "Mo -4.51 4.51 3.20 held", "Mo -6.02 5.99 5.07", "Mo -6.02 3.06 5.15", "Mo -4.41 4.52 7.00", "N -3.02 2.92 7.12", "Mo -7.64 4.54 6.98", "N -6.05 9.13 7.22", "Mo -3.00 6.01 1.00 held", "N -4.51 4.51 1.11 held", "Mo -3.00 3.00 1.22 held", "Mo -1.50 4.51 2.97 held", "N -6.01 3.00 3.09 held", "Mo -1.50 1.50 3.20 held", "Mo -3.01 2.97 5.07", "Mo -6.02 9.05 5.13", "Mo -1.42 1.49 6.97", "N -0.00 -0.09 7.10", "Mo -4.64 1.51 6.97", "N -3.02 6.15 7.23", "N -4.53 4.80 9.30", "C -3.63 4.24 10.25", "C -2.34 4.78 10.38", "C -1.47 4.26 11.35", "C -1.86 3.18 12.16", "C -3.14 2.63 12.00", "C -4.01 3.16 11.05", "H -5.50 4.51 9.48", "H -4.50 5.83 9.31", "H -2.05 5.65 9.78", "H -0.49 4.70 11.50", "H -1.18 2.78 12.91", "H -3.46 1.79 12.62", "H -5.03 2.77 10.96", "N -1.54 1.54 9.26", "C -1.33 0.40 10.09", "C -0.07 0.15 10.64", "C 0.11 -0.91 11.52", "C -0.96 -1.75 11.85", "C -2.20 -1.54 11.25", "C -2.39 -0.47 10.36", "H -2.50 1.90 9.36", "H -0.90 2.31 9.49", "H 0.77 0.80 10.37", "H 1.10 -1.08 11.96", "H -0.81 -2.57 12.55", "H -3.04 -2.19 11.48", "H -3.36 -0.30 9.89"]}, "run_times": ["rev-vdW-DF2 relaxation of a molecule in VASP, with the learned potential PET-MAD-S choosing the steps (14 atoms): 173 s on 32 vCPUs (AMD EPYC).", "single points of a molecule in VASP, in rev-vdW-DF2, optB88-vdW, BEEF-vdW (14 atoms): 214 s on 32 vCPUs (AMD EPYC).", "single points of a molecule in VASP, in r²SCAN+rVV10 (14 atoms): 139 s on 32 vCPUs (AMD EPYC).", "search over packings with the learned potential PET-MAD-S and D3, 3 runs (64 atoms): 279 to 494 s each on 32 vCPUs (AMD EPYC, Intel Xeon).", "rev-vdW-DF2 relaxation in VASP, with the learned potential PET-MAD-S choosing the steps, 3 runs (64 atoms): 2,217 to 4,980 s each on 32 vCPUs (AMD EPYC, Intel Xeon).", "rev-vdW-DF2 relaxation in VASP, with the learned potential PET-MAD-S choosing the steps, 2 runs (36 atoms): 2,150 to 2,324 s each on 16 vCPUs (Intel Xeon).", "single points in VASP, in rev-vdW-DF2, optB88-vdW, BEEF-vdW (64 atoms): 2,744 s on 32 vCPUs (AMD EPYC).", "single points in VASP, in r²SCAN+rVV10, 2 runs (36 to 64 atoms): 3,860 to 5,360 s each on 32 vCPUs (AMD EPYC, Intel Xeon).", "single points in VASP, in rev-vdW-DF2, with spin (64 atoms): 1,516 s on 32 vCPUs (AMD EPYC).", "single points in VASP, in rev-vdW-DF2, optB88-vdW, BEEF-vdW (36 atoms): 2,149 s on 16 vCPUs (Intel Xeon)."]}